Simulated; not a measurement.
{"formula": "Ba6N2Te3", "space_group": "R-3c", "property": "orbital make-up of the electronic states", "method": {"name": "r²SCAN+rVV10, with Löwdin's projections of the states", "program": "our DFT code", "known_error": "In our tests on 61 crystals, our DFT code and VASP agreed within 0.05 eV on a centre and 1 point on a share nine times in ten, but another choice of orbitals often changes a share by 10 to 60% of itself, and typically moves a centre by 0.1 eV, or by 0.3 for an early metal's d and 0.7 for a metal's p."}, "notes": ["Our DFT code projects the states on free atoms' orbitals, made orthogonal by Löwdin's method, and our own script averages over energy, so counts and shares are approximate.", "A shell's centre is the mean energy of the middle 80% of its filled states, over all its element's atoms, and its marks are the means around their 10% and 90% points. Its count includes its share of the bonds, so a formally empty shell has one too.", "What a shell has below the lowest energy that is counted, as in the 2s bands of N, O and F, is left out, so its count can be short.", "Energies are from the valence-band top, and states are counted down to −12 eV, or −17 for Ba 5p and Te 5s. A shell may have gaps between its marks, so its centre is a mean and needn't be a level. Weight in a distant band can pull a mark far out, and the centre too.", "The shares of the highest filled and the lowest empty state are means over any states that are degenerate with them. Those within 0.3 eV can differ, since a flatter band nearby can outweigh that state.", "The rest of the states lies in shells that aren't named, such as most elements' outer s, or in no orbital, as between the atoms. Most metals' empty p shells aren't projected on, so their neighbours' counts and shares take in part of that weight.", "The empty d shell of Ba is projected on for the shares, and not for the counts.", "The d shell of Ba is wide enough to take in part of the neighbours' states, so its weight in the filled states can be too high.", "These states are calculated without spin–orbit coupling, which would split Ba 5p and Te 5p.", "The remaining notes are on the crystal's structure and ground state.", "The gap in r²SCAN+rVV10 is typically 20 to 30% too narrow, by our tests."], "values": {"filled_shells": {"Ba 5p": {"electrons_per_atom": 6.0, "centre_eV": -12.74, "lower_mark_eV": -13.6, "upper_mark_eV": -11.7}, "N 2p": {"electrons_per_atom": 4.7, "centre_eV": -0.42, "lower_mark_eV": -0.9, "upper_mark_eV": -0.2}, "Te 5s": {"electrons_per_atom": 1.9, "centre_eV": -10.02, "lower_mark_eV": -11.1, "upper_mark_eV": -9.9}, "Te 5p": {"electrons_per_atom": 5.3, "centre_eV": -1.79, "lower_mark_eV": -2.4, "upper_mark_eV": -1.0}}, "shares_within_0.3_eV_of_the_valence_band_top_percent": {"N 2p": 63, "Ba 5d": 16, "Te 5p": 14, "the rest": 6}, "shares_within_0.3_eV_of_the_conduction_band_bottom_percent": {"Ba 5d": 87, "N 2p": 4, "Te 5p": 2, "the rest": 7}, "shares_of_the_highest_filled_state_percent": {"N 2p": 63, "Te 5p": 24, "Ba 5d": 9, "the rest": 4}, "shares_of_the_lowest_empty_state_percent": {"Ba 5d": 88, "N 2p": 4, "Te 5p": 1, "the rest": 6}}, "structure": {"cell": {"a": 13.337, "c": 14.47}, "sites": [["Ba", "36f", 0.0311, 0.1681, 0.3788], ["N", "6a", 0, 0, 0.25], ["N", "6b", 0, 0, 0], ["Te", "18e", 0.3894, 0, 0.25]], "relaxed_in": "r²SCAN+rVV10", "starting_structure": "a guess, made by putting other elements into another crystal's structure, and relaxing or resizing it with learned potentials"}, "ground_state": {"method": "r²SCAN+rVV10", "program": "our DFT code", "energy_above_hull_meV_per_atom": 0, "magnetic_order": "none"}, "notes_on_the_results": {"notes": ["The highest energy at which Ba 5p holds most of the states is −12.21 eV, and the next band begins 1.40 eV above that."]}, "run_times": {"this_property": ["Our DFT code, r²SCAN+rVV10 single point with density of states, 2 runs (22 atoms, 3×3×3 k-mesh, 6×6×6 k-mesh for the density of states): 45 to 47 s each on 16 vCPUs (AMD EPYC).", "Of these, the runs added for the analysis of the shells (methods run: r²SCAN+rVV10) used 12 vCPU-minutes.", "Of these, the runs added for the analysis of the band edges (methods run: r²SCAN+rVV10) used 13 vCPU-minutes.", "A calculation may also rest on runs that weren't added for it."]}}